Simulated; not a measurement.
{"title": "Ordered monolayers of R–PO(OH)₂ (R = dodecyl) on bare monoclinic HfO₂(001)", "method": "Plane-wave PAW DFT in VASP 6.6.1, at 0 K with no vibrations. rev-vdW-DF2 relaxed the structures, and r²SCAN+rVV10, optB88-vdW and BEEF-vdW are single points on those. The three vdW-DFs use VASP's recommended PAW datasets at 500 eV, and r²SCAN+rVV10 harder ones at 600 eV. The single points have real-space projectors, a dipole correction and on a metal a finer mesh of k-points than the relaxations. Smearing is Gaussian, of 0.15 eV on a metal and otherwise 0.03, and energies are extrapolated to none. At each density, rigid molecules with extended chains were packed from random starts, the learned potential PET-MAD-S with D3 relaxed and varied the best of those, and DFT relaxed the lowest few. The free molecule is the lowest of up to four conformers, with its chain extended. A second search on the potential began from the lowest arrangements of the heads and their protons that it had found with ethyl tails.", "known_errors": "This kind of calculation missed our marks against measured monolayers, each of which was compared at its measured density, or else at the one with the lowest energy per molecule. For 33 layers the change of work function was off by 0.5 to 0.6 eV (69 to 87%, by the functional), mostly too negative, which is about as poor as guessing one value. Only 8 of those were measured from a clean face, and there rev-vdW-DF2 was off by 0.4 eV (56%). The tilts of 22 were off by 23° (109%), mostly too large. The thicknesses of 13 were off by 18%, and the densities of 18 by 19%, both mostly too small. The energies are unchecked. A second, harder search of 55 random layers found a packing over 0.1 eV lower for 3 of them, by up to 0.3 eV (16%). It moved their changes of work function, which depend strongly on the packing, by about 0.14 eV (12%) on average, and by up to 1.6 eV. Finer k-points moved 16 layers' energies by at most 0.02 eV (0.3% on average). The layer is a perfect crystal with at most three molecules in its cell, on a flat face. So small a cell can space the heads unevenly, which overstates a layer's crowding. A real layer has disordered chains, domains and pinholes, and may rebuild the face, as thiolates do on Cu, Ag and Au by binding adatoms. The search started from the stated form of the head, with acidic protons free to move, so another form may be lower. No barrier to forming the layer, or to its falling apart, was calculated. The energies leave out the entropy that a gas loses on binding, and any solvent, so they don't by themselves say which density forms. ", "face": {"name": "bare monoclinic HfO₂(001)", "made": "The slab was cut from the bulk crystal, with 4 trilayers, of which the lowest is held. Its back is bare and relaxed. It keeps the lattice constants of r²SCAN+rVV10, and was relaxed again in each layer's own cell.", "reference": "In some cells the clean face takes another form, which in rev-vdW-DF2 lowers its energy by 0.26 eV per nm², and changes its work function by +0.32 eV. The energies and changes of work function all count from that form, whose gain per area and vacuum level are from runs in one such cell."}, "molecule": {"formula": "C₁₂H₂₇O₃P", "smiles": "OP(=O)(O)CCCCCCCCCCCC", "R": "dodecyl"}, "equation": "R–PO(OH)₂ → RPO₃H* + H*", "notation": "* marks what is on the face, and a negative energy is downhill from the clean face and the gas. The H* is on one of the face's anions. A tilt is from the face's normal, and the thickness runs from the clean face's highest atom to each molecule's highest, both other than H, and is averaged over the cell's molecules. The change of work function is that of the vacuum level over the face, against that under the slab. It leaves out band bending.", "layers": [{"molecules_per_nm²": 3.79, "area_per_molecule_Å²": 26.4, "molecules_in_the_cell": 1, "k_points": "3×3", "energy_of_the_equation_per_molecule_eV": {"rev-vdW-DF2": -4.27, "r²SCAN+rVV10": -4.65, "optB88-vdW": -4.84, "BEEF-vdW": -3.29}, "energy_per_area_in_rev-vdW-DF2_eV_per_nm²": -16.2, "change_of_work_function_eV": {"rev-vdW-DF2": -1.88, "r²SCAN+rVV10": -1.89, "optB88-vdW": -1.88, "BEEF-vdW": -1.84}, "tilt_of_each_tail_degrees": [49], "thickness_Å": 12.1, "gauche_bonds_within_the_cell's_tails": 0, "each_molecule's_bonds_to_the_face_Å": ["O–Hf 2.17, O–Hf 2.24, O–Hf 2.45"], "packings_relaxed_with_the_potential": 240, "DFT's_other_packings_above_it_eV_per_molecule": [0.0, 0.11, 0.32], "notes_on_the_results": {"doubts": ["One of the face's O has moved by 0.8 Å under the layer, and the values include that change of the face."]}}, {"molecules_per_nm²": 2.53, "area_per_molecule_Å²": 39.6, "molecules_in_the_cell": 2, "k_points": "2×3", "energy_of_the_equation_per_molecule_eV": {"rev-vdW-DF2": -4.48, "r²SCAN+rVV10": -4.96, "optB88-vdW": -4.99, "BEEF-vdW": -3.55}, "energy_per_area_in_rev-vdW-DF2_eV_per_nm²": -11.3, "change_of_work_function_eV": {"rev-vdW-DF2": -2.35, "r²SCAN+rVV10": -2.36, "optB88-vdW": -2.35, "BEEF-vdW": -2.27}, "tilt_of_each_tail_degrees": [64, 61], "thickness_Å": 9.0, "gauche_bonds_within_the_cell's_tails": 0, "each_molecule's_bonds_to_the_face_Å": ["O–Hf 2.13, O–Hf 2.17, O–Hf 2.30, O–Hf 2.34", "O–Hf 2.22, O–Hf 2.23, O–Hf 2.28, O–Hf 2.31"], "packings_relaxed_with_the_potential": 467, "DFT's_other_packings_above_it_eV_per_molecule": [0.04, 0.11], "notes_on_the_results": {"doubts": ["Protons moved as it relaxed. In each cell the molecules have given 4 to the face, where by the equation they give 2. The values are of the relaxed structure.", "One of the face's O has moved by 2.8 Å under the layer, and the values include that change of the face."]}}], "between_the_densities": {"molecules_per_nm²_with_the_lowest_energy_per_molecule": {"rev-vdW-DF2": 2.53, "r²SCAN+rVV10": 2.53, "optB88-vdW": 2.53, "BEEF-vdW": 2.53}, "one_density_is_within_0.05_eV_of_the_lowest_in_every_method": true, "energy_of_each_added_molecule_eV": {"from 2.53 to 3.79 per nm²": {"rev-vdW-DF2": -3.8, "r²SCAN+rVV10": -4.0, "optB88-vdW": -4.5, "BEEF-vdW": -2.8}}, "note": "An added molecule's energy is a small difference between two layers, which magnifies their errors several times."}, "structure_of_one_layer": {"molecules_per_nm²": 3.79, "cell_Å": [[5.089, 0.0, 0.0], [0.0, 5.184, 0.0], [0.0, 0.0, 48.0]], "atoms_Å": ["O 4.04 3.69 1.00 held", "O 1.29 1.03 1.26 held", "Hf 2.81 4.95 1.89 held", "Hf 0.11 2.40 2.10 held", "O 1.55 3.67 2.67 held", "O 3.63 1.30 3.00 held", "O 3.94 3.97 3.57", "O 0.87 1.61 4.00", "Hf 2.48 2.81 4.46", "Hf 4.75 0.22 4.83", "O 1.25 4.18 5.29", "O 3.18 1.30 5.75", "O 3.60 3.85 6.16", "O 0.43 0.96 6.69", "Hf 2.07 4.96 7.10", "Hf 4.31 2.37 7.47", "O 0.85 3.55 7.92", "O 2.75 1.31 8.38", "O 3.19 3.95 8.79", "O -0.01 1.59 9.32", "Hf 1.65 2.74 9.73", "Hf 3.94 0.17 10.15", "O 0.50 4.20 10.59", "O 2.13 0.99 10.87", "O 4.43 1.27 11.96", "P 3.81 2.59 12.46", "O 3.05 3.41 11.35", "O 4.96 3.54 12.99", "C 2.77 2.33 13.89", "C 2.42 3.64 14.62", "C 1.42 3.43 15.76", "C 0.86 4.75 16.29", "C -0.11 4.57 17.46", "C -0.71 5.88 17.97", "C -1.69 5.69 19.13", "C -2.27 7.00 19.66", "C -3.25 6.80 20.82", "C -3.82 8.11 21.36", "C -4.81 7.91 22.51", "C -5.38 9.23 23.04", "H 5.42 3.92 12.16", "H 1.86 1.81 13.54", "H 3.31 1.63 14.56", "H 1.99 4.35 13.89", "H 3.34 4.11 15.00", "H 1.91 2.87 16.58", "H 0.58 2.80 15.40", "H 0.36 5.28 15.46", "H 1.70 5.41 16.61", "H 0.40 4.05 18.29", "H -0.93 3.89 17.15", "H -1.22 6.40 17.13", "H 0.11 6.56 18.28", "H -1.18 5.16 19.95", "H -2.51 5.02 18.81", "H -2.79 7.53 18.83", "H -1.45 7.67 19.97", "H -2.73 6.27 21.64", "H -4.07 6.14 20.50", "H -4.33 8.66 20.53", "H -3.00 8.77 21.69", "H -5.64 7.26 22.17", "H -4.31 7.36 23.32", "H -6.11 9.06 23.85", "H -5.89 9.80 22.24", "H -4.57 9.87 23.43", "H 1.43 0.26 10.86"]}, "run_times": ["rev-vdW-DF2 relaxation of a molecule in VASP, with the learned potential PET-MAD-S choosing the steps, 4 runs (43 atoms): 391 to 605 s each on 32 vCPUs (AMD EPYC, Intel Xeon).", "single points of a molecule in VASP, in rev-vdW-DF2, optB88-vdW, BEEF-vdW (43 atoms): 412 s on 32 vCPUs (AMD EPYC).", "single points of a molecule in VASP, in r²SCAN+rVV10 (43 atoms): 683 s on 32 vCPUs (AMD EPYC).", "search over packings with the learned potential PET-MAD-S and D3, 11 runs (37 to 67 atoms): 171 to 752 s each on 16 vCPUs (AMD EPYC, Intel Xeon).", "rev-vdW-DF2 relaxation in VASP, with the learned potential PET-MAD-S choosing the steps, 9 runs (67 to 158 atoms): 280 to 2,429 s each on 32 vCPUs (AMD EPYC, Intel Xeon).", "rev-vdW-DF2 relaxation in VASP, with the learned potential PET-MAD-S choosing the steps, 2 runs (24 atoms): 178 to 477 s each on 16 vCPUs (AMD EPYC).", "single points in VASP, in rev-vdW-DF2, optB88-vdW, BEEF-vdW, 3 runs (67 to 158 atoms): 343 to 1,392 s each on 32 vCPUs (AMD EPYC).", "single points in VASP, in r²SCAN+rVV10, 4 runs (24 to 158 atoms): 299 to 2,946 s each on 32 vCPUs (AMD EPYC).", "single points in VASP, in rev-vdW-DF2, with spin, 2 runs (67 to 158 atoms): 231 to 1,460 s each on 32 vCPUs (AMD EPYC).", "single points in VASP, in rev-vdW-DF2, optB88-vdW, BEEF-vdW (24 atoms): 341 s on 16 vCPUs (AMD EPYC).", "search over packings with the learned potential PET-MAD-S and D3, 11 runs (98 to 158 atoms): 724 to 2,459 s each on 32 vCPUs (AMD EPYC, Intel Xeon)."]}